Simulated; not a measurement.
{"series": "Ir clusters on bare C54-TiSi₂(001)", "what_changes": "the number of atoms", "about": "These values are gathered from the members' own records, and the series may have further members that aren't given here. A pair of members is compared in the methods that have both. The methods disagree on it if two put it in opposite orders, each by more than any stated margin, and it's otherwise too close to tell if one is within that margin. Signs are counted likewise. A percentage is null where the mean size is within the margin. Agreement between methods doesn't show that they're right.", "quantities": [{"quantity": "energy per atom over the bulk metal, in eV", "methods_and_checks": ["Slab DFT in our DFT code, on the lowest flat and heaped clusters that a search with learned potentials and DFT found. Each semilocal method relaxed those, and any hybrid's or VASP's values are single points. A positive binding is a gain. One that breaks or much stretches a bond of the slab counts as reacted, and is used only where no other was found, or where most clusters react. A cluster is heaped if an atom sits on top of others, or stands over 1.2 Å above one and clearly further from the slab, so an upright one counts. Any other is called flat, and can be tilted, puckered or even three-dimensional. Either may be a saddle. This method missed our own marks against measurements. In r²SCAN+rVV10, dimers' binding on metals had a median error of 47% (0.09 eV; always guessing the measured median gives 34%), too strong in 6 of 14, with the right sign in 10 of 11 changes over 0.1 eV. Lone atoms' binding, nearly all on metals, had a median error of 26% (0.53 eV; always guessing the measured median gives 15%), too strong in 21 of 26, with the right sign in 48 of 62 changes over 0.1 eV. Whether the flat cluster of six is the lower gave the observed wetting in 50 of 59 pairs, and wrongly said 'wets' in 9 and 'does not wet' in 0, while guessing that metals alone are wetted gets 50. No nitride, silica or passivated face was among these. The search can miss a form's lowest cluster, and the slab, its mesh or a sheet's cell can be too small. A search of twice the effort from another seed, on 25 random pairs whose surface mostly stays intact, ended over 0.1 eV lower for 8 of 129 structures and as much higher for 1 (by at most 1.2 eV, or 11% of that one's binding against free atoms). It found 6 forms that the first hadn't, and missed 3. With a denser mesh (and a metal one layer thicker) or a wider sheet, the binding per atom of 12 clusters of four against free atoms moved by at most 0.09 eV (2%). Heaped less flat moved by at most 0.11 eV (10% of its mean size), but for one case whose new search missed the lowest heap, by 2.0 eV."], "members": [{"member": "2 atoms", "note": "The surface reacts, and a lower structure may well have been missed.", "r²SCAN+rVV10": -1.78, "RPBE": -1.46, "PBEsol": -1.48}, {"member": "3 atoms", "note": "The surface reacts, and a lower structure may well have been missed.", "r²SCAN+rVV10": -1.54, "RPBE": -1.22, "PBEsol": -1.25}], "agreement": {"margin": 0.04, "all methods": {"on_each_member's_sign": {"agree": 2, "disagree": 0}, "on_each_pair's_order": {"agree": 1, "disagree": 0}}, "RPBE against r²SCAN+rVV10": {"on_each_member's_sign": {"agree": 2, "disagree": 0}, "on_each_pair's_order": {"agree": 1, "disagree": 0}, "mean_difference": 0.32, "mean_absolute_difference_as_percent_of_the_mean_size": 19.3, "mean_absolute_difference_in_changes_between_members_as_percent_of_their_mean_size": 0.0}, "PBEsol against r²SCAN+rVV10": {"on_each_member's_sign": {"agree": 2, "disagree": 0}, "on_each_pair's_order": {"agree": 1, "disagree": 0}, "mean_difference": 0.295, "mean_absolute_difference_as_percent_of_the_mean_size": 17.8, "mean_absolute_difference_in_changes_between_members_as_percent_of_their_mean_size": 4.2}}}]}